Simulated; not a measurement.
{"series": "Pairs of Y on a site of Al with a defect on a site of O in α-Al2O3, at the charge +1", "what_changes": "the partner", "about": "These values are gathered from the members' own records, and the series may have further members that aren't given here. A pair of members is compared in the methods that have both. The methods disagree on it if two put it in opposite orders, each by more than any stated margin, and it's otherwise too close to tell if one is within that margin. Signs are counted likewise. A percentage is null where the mean size is within the margin. Agreement between methods doesn't show that they're right.", "quantities": [{"quantity": "the relaxation volume with the Fermi level tied to the conduction band's edge, in Å³", "methods_and_checks": ["Plane-wave PAW DFT, from supercells' stresses, with each method on its own lattice. Against measurements, and as a share of their mean size, HSE06 missed the volumes of 12 dopants in Si, Ge, GaAs and diamond by 20% on average, the pressure shifts of 16 levels in Si, Ge, GaAs and InP by 19%, and the traceless dipoles of 6 defects in Si and diamond by 26%, with every clear sign right. Most of those levels' shifts are largely the band's own. No other host was checked, and so no oxide or nitride."], "members": [{"member": "Cl on a site of O", "HSE06": 31.2, "DD-r²SCAN": 30.8, "r²SCAN": 31.3}, {"member": "F on a site of O", "HSE06": 22.4, "DD-r²SCAN": 21.9, "r²SCAN": 22.2}, {"member": "N on a site of O", "HSE06": 23.8, "DD-r²SCAN": 23.3, "r²SCAN": 23.7}, {"member": "a vacancy of O", "HSE06": 17.8, "DD-r²SCAN": 17.4, "r²SCAN": 17.6}], "agreement": {"margin": 0.7, "all methods": {"on_each_member's_sign": {"agree": 4, "disagree": 0}, "on_each_pair's_order": {"agree": 6, "disagree": 0}}, "DD-r²SCAN against HSE06": {"on_each_member's_sign": {"agree": 4, "disagree": 0}, "on_each_pair's_order": {"agree": 6, "disagree": 0}, "mean_difference": -0.45, "mean_absolute_difference_as_percent_of_the_mean_size": 1.9, "mean_absolute_difference_in_changes_between_members_as_percent_of_their_mean_size": 1.0}, "r²SCAN against HSE06": {"on_each_member's_sign": {"agree": 4, "disagree": 0}, "on_each_pair's_order": {"agree": 6, "disagree": 0}, "mean_difference": -0.1, "mean_absolute_difference_as_percent_of_the_mean_size": 0.6, "mean_absolute_difference_in_changes_between_members_as_percent_of_their_mean_size": 2.4}}}]}